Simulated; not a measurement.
{"material": "Pm-3m PbTiO₃(100) on P4mm BaTiO₃(100)", "family": "junctions of semiconductors and insulators", "design": {"substrate": "BaTiO3", "film": "PbTiO3 Pm-3m", "fit": 1}, "method": "One abrupt interface between two stoichiometric slabs in vacuum, at 0 K, with the film strained to the substrate. Indices are on the axes of each space group's standard setting. Each crystal was relaxed beforehand in r²SCAN+rVV10 in VASP. The learned potential PET-MAD ranked its faces and endings, and with D3 chose the arrangement, and but for magnetic metals and some other magnets set the film's thinning and inner displacements and each slab's far face, which DFT holds as they are. r²SCAN+rVV10 in our DFT code (PAW, 480 eV, dipole correction) relaxed up to 6 Å on each side of the interface, and the same atoms of each slab alone, for up to three pairs of endings. The values are those of the pair with the highest work of separation less the cost of its two cuts, which is the potential's less what the bare slabs gain in DFT. Band edges are those of the unstrained bulk crystals in HSE06, plus any spin–orbit shift from r²SCAN in VASP, lined up by the atoms' potentials in each slab's middle, and followed to the interface along any field there.", "check_against_measurements": {"summary": "The valence offsets were compared with published measurements on 103 pairs, whatever face was measured, and the conduction offsets on 40, many of them derived from measured gaps. They were 0.91 and 0.93 eV off (root mean square). Half of the valence offsets were within 0.38 eV, but 19 missed by over 1 eV, and the worst by 3.9 eV. Sorted afterwards, those with a face that is said to be made neutral by a partly filled plane, or with a warning of a field, did no better than predicting no change, and those with a gap of over 6 eV were about 1.2 eV off. The work and the dipole are unchecked. About a fifth of the library was added after this comparison: most of its magnets, ordered alloys and semimetals, every crystal of over 24 atoms, and those with Pr, Nd or a noble gas.", "properties": {"valence offset": {"bar": "missed, with a mean error in a change of 0.92 eV, against a bar of 0.35 and 1.76 for predicting no change", "least_change_taken_as_resolved": "0.95 eV"}, "conduction offset": {"bar": "missed, with a mean error in a change of 0.70 eV, against a bar of 0.35 and 1.42 for predicting no change", "least_change_taken_as_resolved": "0.95 eV"}}}, "warnings": ["Nothing tests how far the two crystals would react in time, or whether this interface could be grown. Other faces, endings or oxygen contents can give very different values."], "substrate": {"formula": "BaTiO3", "space_group": "P4mm", "lattice_lengths_A": [3.976, 3.976, 4.038], "face": "(100)", "cells_in_the_ending": 1, "outer_planes_before_relaxing": "BaO, TiO₂ at 2.0 Å", "on_the_relaxed_bare_face": "each element's outermost atom lies at a depth of 0.0 Å for O, 0.0 Å for Ba and 1.9 Å for Ti", "hse06_gap_eV": 3.28, "r2scan_rvv10_gap_without_spin_orbit_coupling_eV": 2.21, "spin_orbit_coupling_included": true, "bare_ionisation_energy_eV": 3.83, "bare_electron_affinity_eV": 0.54}, "film": {"formula": "PbTiO3", "space_group": "Pm-3m", "lattice_lengths_A": [3.93, 3.93, 3.93], "face": "(100)", "cells_in_the_ending": 1, "outer_planes_before_relaxing": "TiO₂, PbO at 2.0 Å", "on_the_relaxed_bare_face": "each element's outermost atom lies at a depth of 0.0 Å for O, 0.1 Å for Ti and 1.8 Å for Pb", "note": "The lattice lengths are the unstrained crystal's, and the bare levels the strained film's.", "hse06_gap_eV": 2.71, "r2scan_rvv10_gap_without_spin_orbit_coupling_eV": 1.91, "spin_orbit_coupling_included": true, "bare_ionisation_energy_eV": 6.26, "bare_electron_affinity_eV": 3.55}, "fit": "1 cell of PbTiO₃(100) on 1 of BaTiO₃(100), with [001] along [010], in 16.1 Å² and 50 atoms; the film is strained by +2.8% and +1.2% in the plane and −1.2% along its normal", "values": {"valence_offset_eV": 0.67, "conduction_offset_eV": 0.09, "work_of_separation_J_per_m2": 2.62, "shortest_distance_across_A": 1.99, "interface_dipole_eV": 3.1, "alignment": "between types I and II, as the two conduction edges are nearly level"}, "standard_errors": {"work_of_separation_J_per_m2": 0.05, "valence_offset_eV": 0.02, "conduction_offset_eV": 0.02, "interface_dipole_eV": 1.79}, "definitions": {"valence_offset_eV": "The film's valence edge less the substrate's.", "conduction_offset_eV": "The film's conduction edge less the substrate's.", "work_of_separation_J_per_m2": "The energy to part the interface into two relaxed slabs, with the film still strained.", "shortest_distance_across_A": "The shortest distance between an atom of the substrate and one of the film.", "interface_dipole_eV": "How far joining raises the film's levels against the substrate's, from where a common vacuum level puts them.", "standard_errors": "Rough allowances for tied endings, a field in a slab, charge in r²SCAN's bands or a semimetal's gap on the k-mesh. They aren't statistical, and leave out the method's own error."}, "search": ["the learned potential PET-MAD, with D3's dispersion, relaxed 32 placings of 4 pairs of endings, and has a work of separation of 2.64 J/m² for this one", "BaTiO₃ ends, before relaxing and in one cell of its face, in BaO, TiO₂ at 2.0 Å", "PbTiO₃ ends, before relaxing and in one cell of its face, in TiO₂, PbO at 2.0 Å"], "other_endings": ["in the same DFT with BaTiO₃ ending in TiO₂, BaO at 2.0 Å, which ranks 0.11 J/m² behind: valence offset +0.72 eV, conduction offset +0.14 eV, dipole −0.47 eV and work of separation 2.52 J/m², with a bare ionisation energy of 7.45 eV for BaTiO₃ and O–Ti nearest across (its joined cell's furthest atom, of Pb, moved 0.26 Å)", "in the same DFT with BaTiO₃ ending in TiO₂, BaO at 2.0 Å and PbTiO₃ ending in PbO, TiO₂ at 2.0 Å, which ranks 0.43 J/m² behind: valence offset +0.67 eV, conduction offset +0.10 eV, dipole −1.46 eV and work of separation 2.22 J/m², with a bare ionisation energy of 7.45 eV for BaTiO₃, a bare ionisation energy of 5.32 eV for PbTiO₃ and O–Ti nearest across (its joined cell's furthest atom, of Pb, moved 0.29 Å)", "another pair of endings ties with the first, in this ranking or in the potential's alone, so its values could have come first"], "bonding": "shortest distance across 1.99 Å (Ti–O, the film's atom first); contacts within 1.17 times their covalent radii and 0.7 Å of both atoms' shortest: Ti–O 6.2 per nm² at 1.99 Å, O–Ba 24.9 per nm² at 2.77–2.92 Å", "structure": {"cell_A": [[3.976, 0.0, 0.0], [0.0, 4.038, 0.0], [0.0, 0.0, 50.4]], "symbols": "Ti O O Ba O Ti O O Ba O Ti O O Ba O Ti O O Ba O Ti O O Ba O Pb O Ti O O Pb O Ti O O Pb O Ti O O Pb O Ti O O Pb O Ti O O", "substrate_atoms": 25, "positions_from_the_learned_potential_A": [[1.91, 2.1, 6.68], [2.04, 3.89, 6.57], [0.1, 1.93, 6.55], [3.96, 0.01, 8.48], [2.01, 1.97, 8.56], [1.92, 2.1, 10.56], [2.01, 3.93, 10.55], [0.05, 1.96, 10.55], [0.0, 0.01, 12.53], [1.99, 1.97, 12.53], [1.99, 2.09, 14.52], [1.99, 3.95, 14.52], [0.0, 1.97, 14.52], [0.0, 0.01, 16.51], [1.99, 1.97, 16.51], [1.99, 2.09, 18.5], [1.99, 3.95, 18.5], [0.0, 1.97, 18.5], [3.97, 0.01, 20.48], [2.0, 1.97, 20.48], [1.92, 2.1, 22.46], [2.0, 3.95, 22.47], [0.04, 1.97, 22.47], [3.96, 0.02, 24.46], [2.0, 1.97, 24.46], [0.17, 0.42, 43.82], [1.96, 1.84, 43.85], [2.06, 2.15, 42.01], [1.91, 3.95, 41.97], [3.96, 1.86, 41.99], [0.13, 0.2, 39.97], [1.95, 1.89, 40.01], [2.0, 1.99, 38.08], [2.0, 4.01, 38.08], [0.01, 1.99, 38.08], [0.01, 4.01, 36.14], [2.0, 1.99, 36.14], [2.0, 1.99, 34.2], [2.0, 4.01, 34.2], [0.01, 1.99, 34.2], [0.01, 4.01, 32.26], [2.0, 1.99, 32.26], [2.0, 2.12, 30.33], [2.0, 3.94, 30.35], [0.01, 1.9, 30.33], [3.97, 0.29, 28.37], [2.0, 1.85, 28.38], [1.97, 2.13, 26.43], [1.99, 3.93, 26.43], [0.02, 1.93, 26.46]], "relaxed_positions_A": [[1.91, 2.1, 6.68], [2.04, 3.89, 6.57], [0.1, 1.93, 6.55], [3.96, 0.01, 8.48], [2.01, 1.97, 8.56], [1.92, 2.1, 10.56], [2.01, 3.93, 10.55], [0.05, 1.96, 10.55], [0.0, 0.01, 12.53], [1.99, 1.97, 12.53], [1.99, 2.09, 14.52], [1.99, 3.95, 14.52], [0.0, 1.97, 14.52], [0.0, 0.01, 16.51], [1.99, 1.97, 16.51], [1.99, 2.09, 18.5], [1.99, 3.95, 18.5], [0.0, 1.97, 18.5], [3.97, 0.01, 20.48], [2.0, 1.97, 20.48], [1.93, 2.09, 22.47], [2.0, 3.95, 22.47], [0.04, 1.97, 22.47], [3.96, 0.02, 24.46], [2.0, 1.97, 24.45], [0.17, 0.43, 43.82], [1.96, 1.84, 43.86], [2.06, 2.15, 42.02], [1.91, 3.95, 41.98], [3.96, 1.87, 41.99], [0.13, 0.21, 39.97], [1.95, 1.9, 40.02], [2.0, 2.0, 38.08], [2.0, 4.01, 38.08], [0.01, 2.0, 38.08], [0.01, 4.01, 36.14], [2.0, 2.0, 36.14], [2.0, 2.0, 34.2], [2.0, 4.01, 34.2], [0.01, 2.0, 34.2], [0.01, 4.01, 32.26], [2.0, 2.0, 32.26], [1.97, 2.12, 30.33], [2.01, 3.94, 30.34], [0.02, 1.91, 30.32], [3.94, 0.27, 28.38], [2.02, 1.86, 28.38], [1.95, 2.12, 26.44], [2.0, 3.94, 26.43], [0.03, 1.93, 26.45]], "largest_force_eV_per_A": 0.069}, "run_times": ["structure search with the learned potential PET-MAD and D3 (50 atoms): 181 s on 16 vCPUs (AMD EPYC).", "r²SCAN+rVV10 potentials and edges of a bulk crystal in our DFT code, 2 runs (5 atoms): 7 s each on 16 vCPUs (AMD EPYC, Intel Xeon).", "HSE06 band edges of a bulk crystal in our DFT code, 2 runs (5 atoms): 5 to 14 s each on 16 vCPUs (AMD EPYC, Intel Xeon).", "r²SCAN+rVV10 relaxation of a slab in our DFT code, 7 runs (25 to 50 atoms): 34 to 124 s each on 16 vCPUs (AMD EPYC, Intel Xeon).", "r²SCAN+rVV10 single point of a slab in our DFT code, 7 runs (25 to 50 atoms): 16 to 52 s each on 16 vCPUs (AMD EPYC, Intel Xeon)."]}